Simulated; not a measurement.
{"formula": "Bi2Nb3Se6", "space_group": "P6_3/mcm", "property": "plasma frequency and Fermi velocity", "method": {"name": "r²SCAN+rVV10", "program": "The DFT code and BoltzTraP2 26.3.1", "known_error": "In our tests on 28 metals, its plasma frequencies missed the measured ones by 13% in the median and were mostly too high, most of all in the magnets Fe and FeSn, at 1.7 and 2.6 times the measured."}, "caution": "Some of these results are doubtful; see the notes after them.", "values": {"plasma_frequency_eV": null, "rms_fermi_velocity_1e5_m_per_s": null, "resistivity_times_mean_free_path_1e-16_ohm_m2": null}, "structure": {"cell": {"a": 5.947, "c": 18.15}, "sites": [["Bi", "4d", "1/3", "2/3", 0], ["Nb", "6g", 0.3235, 0, 0.25], ["Se", "4e", 0, 0, 0.1549], ["Se", "8h", "1/3", "2/3", 0.1602]], "relaxed_in": "r²SCAN+rVV10", "starting_structure": "a guess, made by putting other elements into another crystal's structure, and relaxing or resizing it with learned potentials"}, "ground_state": {"method": "r²SCAN+rVV10", "program": "dft", "energy_above_hull_meV_per_atom": 10, "magnetic_order": "none"}, "notes_on_the_results": {"notes": ["The sums over the Fermi surface are at 300 K, without spin–orbit coupling. The plasma frequency is Drude's, unscreened. All electrons are taken to have one mean free path λ, which isn't calculated. Correlations that make electrons heavier are left out. The figures below failed a check, so they are only a guide, and aren't given as values.", "The plasma frequency is 2.10 eV in the ab plane and 2.20 along c, with a root mean square of 2.13. The root-mean-square velocity is 3.46 × 10⁵ m/s. On their own k-mesh, these sums have 0.37 states per eV and atom at the Fermi level.", "The resistivity times λ is 34.5 × 10⁻¹⁶ Ω m² in the ab plane and 56.8 along c, with a harmonic mean of 39.7.", "These figures aren't settled: between the two densest k-meshes that were used, the lowest, the middle and the highest plasma frequency differ by 0.01, 0.01 and 0.61 eV, and their root mean square by 9%.", "A check of the slopes at some points suggests that the interpolation makes the plasma frequency about 3% too high."]}, "run_times": {"this_property": ["r²SCAN+rVV10 single point with band energies, 31 runs (22 atoms, 147 k-points): from 19 s (bands at 20 k-points) to 5.5 min (bands at 799 k-points) on 16 vCPUs, summing to 66 min.", "BoltzTraP2, band interpolation and Boltzmann transport, 6 runs (22 atoms, 8 bands): from 2 s (90 irreducible k-points) to 21 s (1,472 irreducible k-points) on 4 vCPUs (AMD EPYC), summing to 38 s.", "BoltzTraP2, band interpolation and Boltzmann transport, 2 runs (22 atoms, 8 bands): 2.7 min (3,993 irreducible k-points) and 15 min (11,536 irreducible k-points) on 32 vCPUs (AMD EPYC).", "Together these used 27 vCPU-hours."]}}